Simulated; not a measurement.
{"material": "Pnma YCuS₂(100) on I4₁/a CaZnF₄(101)", "family": "junctions of semiconductors and insulators", "design": {"substrate": "CaZnF4", "film": "YCuS2", "fit": 1}, "method": "One abrupt interface between two stoichiometric slabs in vacuum, at 0 K, with the film strained to the substrate. Indices are on the axes of each space group's standard setting. Each crystal was relaxed beforehand in r²SCAN+rVV10 in VASP. The learned potential PET-MAD ranked its faces and endings, and with D3 chose the arrangement, and but for magnetic metals and some other magnets set the film's thinning and inner displacements and each slab's far face, which DFT holds as they are. r²SCAN+rVV10 in our DFT code (PAW, 480 eV, dipole correction) relaxed up to 6 Å on each side of the interface, and the same atoms of each slab alone, for up to three pairs of endings. The values are those of the pair with the highest work of separation less the cost of its two cuts, which is the potential's less what the bare slabs gain in DFT. Band edges are those of the unstrained bulk crystals in HSE06, plus any spin–orbit shift from r²SCAN in VASP, lined up by the atoms' potentials in each slab's middle, and followed to the interface along any field there.", "check_against_measurements": {"summary": "The valence offsets were compared with published measurements on 103 pairs, whatever face was measured, and the conduction offsets on 40, many of them derived from measured gaps. They were 0.91 and 0.93 eV off (root mean square). Half of the valence offsets were within 0.38 eV, but 19 missed by over 1 eV, and the worst by 3.9 eV. Sorted afterwards, those with a face that is said to be made neutral by a partly filled plane, or with a warning of a field, did no better than predicting no change, and those with a gap of over 6 eV were about 1.2 eV off. The work and the dipole are unchecked. About a fifth of the library was added after this comparison: most of its magnets, ordered alloys and semimetals, every crystal of over 24 atoms, and those with Pr, Nd or a noble gas.", "properties": {"valence offset": {"bar": "missed, with a mean error in a change of 0.92 eV, against a bar of 0.35 and 1.76 for predicting no change", "least_change_taken_as_resolved": "0.95 eV"}, "conduction offset": {"bar": "missed, with a mean error in a change of 0.70 eV, against a bar of 0.35 and 1.42 for predicting no change", "least_change_taken_as_resolved": "0.95 eV"}}}, "known_limit": "Our DFT code often warns that a k-mesh, which is shifted off Γ, lacks the crystal's symmetry. For 107 bulk crystals with that warning, the HSE06 gaps were within 0.1 eV of VASP's. Its effect on the slabs is untested.", "warnings": ["Nothing tests how far the two crystals would react in time, or whether this interface could be grown. Other faces, endings or oxygen contents can give very different values."], "caution": "Some of these results are doubtful; see the notes after them.", "substrate": {"formula": "CaZnF4", "space_group": "I4_1/a", "lattice_lengths_A": [5.239, 5.239, 10.921], "face": "(101)", "cells_in_the_ending": 1, "outer_planes_before_relaxing": "F, Zn at 0.4 Å, F at 0.9 Å, F at 1.2 Å", "on_the_relaxed_bare_face": "each element's outermost atom lies at a depth of 0.0 Å for F, 0.8 Å for Zn and 1.4 Å for Ca", "hse06_gap_eV": 7.82, "r2scan_rvv10_gap_without_spin_orbit_coupling_eV": 6.02, "spin_orbit_coupling_included": true, "bare_ionisation_energy_eV": 10.13, "bare_electron_affinity_eV": 2.31}, "film": {"formula": "YCuS2", "space_group": "Pnma", "lattice_lengths_A": [13.398, 3.93, 6.229], "face": "(100)", "cells_in_the_ending": 1, "outer_planes_before_relaxing": "S, Y at 0.9 Å, CuS at 2.2 Å", "on_the_relaxed_bare_face": "each element's outermost atom lies at a depth of 0.0 Å for S, 1.1 Å for Y and 2.1 Å for Cu", "note": "The lattice lengths are the unstrained crystal's, and the bare levels the strained film's.", "hse06_gap_eV": 2.65, "r2scan_rvv10_gap_without_spin_orbit_coupling_eV": 1.89, "spin_orbit_coupling_included": true, "bare_ionisation_energy_eV": 6.22, "bare_electron_affinity_eV": 3.57}, "fit": "4 cells of YCuS₂(100) on 3 of CaZnF₄(101), with [02-1] along [1-3-1], in 95.2 Å² and 240 atoms; the film is strained by +0.0% and −2.8% in the plane and +1.7% along its normal", "values": {"valence_offset_eV": 4.99, "conduction_offset_eV": -0.18, "work_of_separation_J_per_m2": 1.35, "shortest_distance_across_A": 2.12, "interface_dipole_eV": 1.08, "alignment": "straddling (type I), with the lower conduction edge in YCuS₂ and the higher valence edge in YCuS₂"}, "standard_errors": {}, "definitions": {"valence_offset_eV": "The film's valence edge less the substrate's.", "conduction_offset_eV": "The film's conduction edge less the substrate's.", "work_of_separation_J_per_m2": "The energy to part the interface into two relaxed slabs, with the film still strained.", "shortest_distance_across_A": "The shortest distance between an atom of the substrate and one of the film.", "interface_dipole_eV": "How far joining raises the film's levels against the substrate's, from where a common vacuum level puts them."}, "search": ["the learned potential PET-MAD, with D3's dispersion, relaxed 32 placings of 2 pairs of endings, and has a work of separation of 1.44 J/m² for this one", "CaZnF₄ ends, before relaxing and in one cell of its face, in F, Zn at 0.4 Å, F at 0.9 Å, F at 1.2 Å", "YCuS₂ ends, before relaxing and in one cell of its face, in S, Y at 0.9 Å, CuS at 2.2 Å"], "other_endings": ["in the same DFT with CaZnF₄ ending in CaF, F at 0.5 Å, F at 0.8 Å, Zn at 1.3 Å, which ranks 0.44 J/m² behind: valence offset +4.86 eV, conduction offset −0.32 eV, dipole +2.54 eV and work of separation 0.98 J/m², with a bare ionisation energy of 8.54 eV for CaZnF₄ and Y–F nearest across (its joined cell's furthest atom, of F, moved 2.63 Å; less sure, for a rearranged joined cell and the start of a reaction or of mixing)"], "bonding": "shortest distance across 2.12 Å (Y–F, the film's atom first); contacts within 1.17 times their covalent radii and 0.7 Å of both atoms' shortest: Y–F 6.3 per nm² at 2.12–2.35 Å, S–Zn 4.2 per nm² at 2.21–2.35 Å", "structure": {"cell_A": [[7.859, 6.056, 0.0], [-7.859, 6.056, 0.0], [0.0, 0.0, 51.84]], "symbols": "F Zn F F Ca F F Ca F F Zn F F Zn F F Ca F F Ca F F Zn F F Zn F F Ca F F Ca F F Zn F F Zn F F Ca F F Ca F F Zn F F Zn F F Ca F F Ca F F Zn F F Zn F F Ca F F Ca F F Zn F F Zn F F Ca F F Ca F F Zn F F Zn F F Ca F F Ca F F Zn F F Zn F F Ca F F Ca F F Zn F F Zn F F Ca F F Ca F F Zn F F Zn F F Ca F F Ca F F Zn F F Zn F F Ca F F Ca F F Zn F S Y Cu S S Cu Y S S Y Cu S S Cu Y S S Y Cu S S Cu Y S S Y Cu S S Cu Y S S Y Cu S S Cu Y S S Y Cu S S Cu Y S S Y Cu S S Cu Y S S Y Cu S S Cu Y S S Y Cu S S Cu Y S S Y Cu S S Cu Y S S Y Cu S S Cu Y S S Y Cu S S Cu Y S", "substrate_atoms": 144, "positions_from_the_learned_potential_A": [[-1.85, 6.35, 6.68], [2.41, 7.75, 7.47], [1.07, 9.29, 7.52], [3.54, 9.33, 7.74], [-5.75, 5.13, 8.08], [0.83, 6.88, 8.2], [-1.77, 6.92, 9.23], [-0.24, 8.72, 9.33], [-4.11, 4.82, 9.9], [1.17, 10.41, 10.12], [2.35, 6.12, 10.66], [1.16, 7.67, 10.86], [-1.37, 8.72, 11.32], [2.53, 10.09, 11.57], [-1.66, 6.13, 12.15], [-4.28, 5.47, 12.47], [0.0, 7.58, 12.86], [1.27, 9.55, 12.98], [-3.89, 3.14, 13.93], [0.0, 11.17, 14.04], [1.66, 7.23, 14.44], [-0.95, 6.57, 14.76], [2.62, 8.71, 15.23], [1.27, 10.03, 15.65], [-3.89, 4.94, 15.98], [0.0, 6.25, 16.41], [3.57, 8.4, 16.87], [0.95, 7.74, 17.19], [0.0, 9.85, 17.59], [-6.59, 5.76, 17.7], [-3.89, 5.41, 18.66], [2.62, 7.38, 18.77], [1.66, 9.5, 19.17], [-0.95, 8.83, 19.48], [-5.24, 4.93, 19.92], [-1.32, 6.28, 20.47], [1.32, 7.17, 20.67], [-0.04, 8.46, 21.14], [-4.38, 4.58, 21.64], [0.87, 10.02, 21.95], [-2.59, 6.07, 22.45], [-1.31, 8.11, 22.57], [1.4, 7.61, 23.22], [2.48, 9.57, 23.49], [-0.76, 10.96, 24.11], [-3.79, 5.07, 24.21], [0.13, 7.14, 24.74], [0.69, 9.12, 25.13], [-7.09, 6.35, 6.68], [-2.82, 7.75, 7.47], [3.69, 3.23, 7.52], [-1.7, 9.33, 7.74], [4.73, 5.13, 8.08], [-4.41, 6.88, 8.2], [0.85, 0.86, 9.23], [2.38, 2.66, 9.33], [-1.5, 10.87, 9.9], [3.79, 4.35, 10.12], [-2.89, 6.12, 10.66], [-4.08, 7.67, 10.86], [1.25, 2.66, 11.32], [5.15, 4.04, 11.57], [-6.9, 6.13, 12.15], [6.19, 5.47, 12.47], [-5.24, 7.58, 12.86], [3.89, 3.5, 12.98], [-1.27, 9.2, 13.93], [2.62, 5.12, 14.04], [-3.57, 7.23, 14.44], [-6.19, 6.57, 14.76], [-2.62, 8.71, 15.23], [3.89, 3.97, 15.65], [-1.27, 10.99, 15.98], [-5.24, 6.25, 16.41], [-1.66, 8.4, 16.87], [-4.28, 7.74, 17.19], [2.62, 3.79, 17.59], [3.89, 5.76, 17.7], [6.59, 5.41, 18.66], [-2.62, 7.38, 18.77], [4.28, 3.44, 19.17], [1.66, 2.78, 19.48], [5.15, 4.99, 19.82], [-6.54, 6.3, 20.44], [-3.84, 7.18, 20.8], [2.57, 2.36, 21.09], [-1.76, 10.72, 21.49], [3.5, 3.87, 21.84], [7.72, 6.03, 22.22], [1.41, 1.72, 22.65], [-3.78, 7.78, 23.52], [-2.65, 9.76, 23.34], [4.19, 5.71, 23.73], [-2.69, 9.79, 25.57], [-5.4, 7.8, 24.52], [-0.65, 3.6, 25.47], [3.39, 6.35, 6.68], [-0.2, 1.7, 7.47], [-1.55, 3.23, 7.52], [0.92, 3.27, 7.74], [-0.51, 5.13, 8.08], [6.07, 6.88, 8.2], [3.47, 6.92, 9.23], [-2.86, 2.66, 9.33], [1.12, 4.82, 9.9], [-1.45, 4.35, 10.12], [7.58, 6.12, 10.66], [-1.46, 1.61, 10.86], [3.87, 8.72, 11.32], [-0.09, 4.04, 11.57], [3.57, 6.13, 12.15], [0.95, 5.47, 12.47], [5.24, 7.58, 12.86], [-1.35, 3.5, 12.98], [1.35, 3.14, 13.93], [-2.62, 5.12, 14.04], [-0.95, 1.17, 14.44], [4.28, 6.57, 14.76], [0.0, 2.66, 15.23], [-1.35, 3.97, 15.65], [1.35, 4.94, 15.98], [5.24, 6.25, 16.41], [0.95, 2.34, 16.87], [-1.66, 1.68, 17.19], [-2.62, 3.79, 17.59], [-1.35, 5.76, 17.7], [1.35, 5.41, 18.66], [0.0, 1.33, 18.77], [-0.95, 3.44, 19.17], [-3.57, 2.78, 19.48], [-0.05, 4.97, 19.88], [3.92, 6.34, 20.47], [-1.27, 1.22, 20.71], [-2.69, 2.47, 21.13], [0.96, 4.42, 21.5], [-1.78, 3.94, 21.96], [2.52, 5.95, 22.22], [4.01, 8.07, 22.68], [-1.28, 1.62, 23.35], [-0.04, 3.53, 23.36], [-0.45, 5.71, 23.44], [2.06, 3.6, 24.44], [4.95, 7.41, 24.47], [3.81, 8.93, 25.33], [3.89, 3.55, 45.16], [-2.0, 4.87, 44.1], [-3.95, 8.8, 43.04], [-3.97, 6.49, 42.89], [-2.0, 9.55, 41.82], [-2.0, 7.25, 41.76], [3.89, 4.99, 40.55], [-2.0, 6.49, 39.6], [3.89, 3.46, 38.33], [-2.0, 8.01, 37.38], [3.89, 4.26, 36.2], [-3.97, 6.56, 36.06], [-2.0, 9.55, 35.06], [-2.0, 5.79, 34.92], [-3.97, 8.1, 33.74], [-2.0, 6.59, 32.79], [3.89, 3.56, 31.52], [-2.02, 5.09, 30.55], [-3.95, 8.7, 29.43], [-3.96, 6.41, 29.05], [-1.95, 9.6, 28.36], [-1.95, 7.3, 28.16], [3.93, 4.93, 26.96], [-1.81, 6.67, 26.0], [-0.04, 9.6, 45.16], [1.93, 4.87, 44.1], [-0.03, 8.8, 43.04], [-0.04, 6.49, 42.89], [1.93, 9.55, 41.82], [1.93, 7.25, 41.76], [-0.04, 11.05, 40.55], [1.93, 6.49, 39.6], [-0.04, 9.52, 38.33], [1.93, 8.01, 37.38], [-0.04, 10.32, 36.2], [-0.04, 6.56, 36.06], [1.93, 9.55, 35.06], [1.93, 5.79, 34.92], [-0.04, 8.1, 33.74], [1.93, 6.59, 32.79], [-0.04, 9.62, 31.52], [1.93, 5.05, 30.56], [0.06, 8.83, 29.38], [-0.02, 6.51, 29.31], [1.92, 9.64, 28.12], [1.9, 7.32, 28.1], [-0.36, 10.62, 26.31], [1.94, 6.38, 26.03], [-0.04, 3.55, 45.16], [-5.93, 4.87, 44.1], [-0.03, 2.74, 43.04], [-0.04, 0.43, 42.89], [1.93, 3.5, 41.82], [-5.93, 7.25, 41.76], [-0.04, 4.99, 40.55], [-5.93, 6.49, 39.6], [-0.04, 3.46, 38.33], [1.93, 1.95, 37.38], [-0.04, 4.26, 36.2], [-0.04, 0.51, 36.06], [1.93, 3.49, 35.06], [-5.93, 5.79, 34.92], [-0.04, 2.04, 33.74], [-5.93, 6.59, 32.79], [-0.04, 3.56, 31.52], [-5.93, 5.07, 30.48], [0.07, 2.65, 29.47], [-0.04, 0.38, 29.21], [1.97, 3.43, 28.25], [-5.98, 7.15, 28.06], [-0.02, 4.87, 27.05], [-6.05, 6.26, 25.92], [-3.96, 3.55, 45.16], [5.86, 4.87, 44.1], [3.9, 8.8, 43.04], [3.89, 6.49, 42.89], [-2.0, 3.5, 41.82], [5.86, 7.25, 41.76], [-3.97, 4.99, 40.55], [5.86, 6.49, 39.6], [-3.97, 3.46, 38.33], [-2.0, 1.95, 37.38], [-3.97, 4.26, 36.2], [3.89, 6.56, 36.06], [-2.0, 3.49, 35.06], [5.86, 5.79, 34.92], [3.89, 8.1, 33.74], [5.86, 6.59, 32.79], [-3.97, 3.56, 31.52], [5.88, 5.09, 30.57], [3.77, 8.82, 29.38], [3.85, 6.49, 29.28], [-2.08, 3.59, 28.3], [5.84, 7.39, 28.45], [-3.78, 4.81, 26.45], [5.89, 6.66, 26.34]], "relaxed_positions_A": [[-1.85, 6.35, 6.68], [2.41, 7.75, 7.47], [1.07, 9.29, 7.52], [3.54, 9.33, 7.74], [-5.75, 5.13, 8.08], [0.83, 6.88, 8.2], [-1.77, 6.92, 9.23], [-0.24, 8.72, 9.33], [-4.11, 4.82, 9.9], [1.17, 10.41, 10.12], [2.35, 6.12, 10.66], [1.16, 7.67, 10.86], [-1.37, 8.72, 11.32], [2.53, 10.09, 11.57], [-1.66, 6.13, 12.15], [-4.28, 5.47, 12.47], [0.0, 7.58, 12.86], [1.27, 9.55, 12.98], [-3.89, 3.14, 13.93], [0.0, 11.17, 14.04], [1.66, 7.23, 14.44], [-0.95, 6.57, 14.76], [2.62, 8.71, 15.23], [1.27, 10.03, 15.65], [-3.89, 4.94, 15.98], [0.0, 6.25, 16.41], [3.57, 8.4, 16.87], [0.95, 7.74, 17.19], [0.0, 9.85, 17.59], [-6.59, 5.76, 17.7], [-3.89, 5.41, 18.66], [2.62, 7.38, 18.77], [1.66, 9.5, 19.17], [-0.95, 8.83, 19.48], [-5.25, 4.96, 19.94], [-1.37, 6.29, 20.42], [1.29, 7.16, 20.64], [-0.0, 8.5, 21.15], [-4.42, 4.66, 21.65], [0.88, 10.07, 21.95], [-2.62, 6.12, 22.39], [-1.34, 8.14, 22.51], [1.33, 7.73, 23.14], [2.48, 9.66, 23.5], [-0.77, 10.91, 24.18], [-3.66, 5.07, 24.16], [0.17, 7.22, 24.67], [0.8, 9.24, 25.17], [-7.09, 6.35, 6.68], [-2.82, 7.75, 7.47], [3.69, 3.23, 7.52], [-1.7, 9.33, 7.74], [4.73, 5.13, 8.08], [-4.41, 6.88, 8.2], [0.85, 0.86, 9.23], [2.38, 2.66, 9.33], [-1.5, 10.87, 9.9], [3.79, 4.35, 10.12], [-2.89, 6.12, 10.66], [-4.08, 7.67, 10.86], [1.25, 2.66, 11.32], [5.15, 4.04, 11.57], [-6.9, 6.13, 12.15], [6.19, 5.47, 12.47], [-5.24, 7.58, 12.86], [3.89, 3.5, 12.98], [-1.27, 9.2, 13.93], [2.62, 5.12, 14.04], [-3.57, 7.23, 14.44], [-6.19, 6.57, 14.76], [-2.62, 8.71, 15.23], [3.89, 3.97, 15.65], [-1.27, 10.99, 15.98], [-5.24, 6.25, 16.41], [-1.66, 8.4, 16.87], [-4.28, 7.74, 17.19], [2.62, 3.79, 17.59], [3.89, 5.76, 17.7], [6.59, 5.41, 18.66], [-2.62, 7.38, 18.77], [4.28, 3.44, 19.17], [1.66, 2.78, 19.48], [5.16, 4.97, 19.9], [-6.65, 6.22, 20.38], [-3.92, 7.17, 20.69], [2.59, 2.43, 21.15], [-1.68, 10.71, 21.5], [3.62, 3.97, 21.68], [7.72, 6.07, 22.27], [1.28, 1.8, 22.5], [-3.9, 7.86, 23.26], [-2.64, 9.79, 23.35], [4.28, 5.76, 23.58], [-3.71, 9.5, 25.41], [-5.21, 8.3, 24.64], [-0.37, 3.55, 25.4], [3.39, 6.35, 6.68], [-0.2, 1.7, 7.47], [-1.55, 3.23, 7.52], [0.92, 3.27, 7.74], [-0.51, 5.13, 8.08], [6.07, 6.88, 8.2], [3.47, 6.92, 9.23], [-2.86, 2.66, 9.33], [1.12, 4.82, 9.9], [-1.45, 4.35, 10.12], [7.58, 6.12, 10.66], [-1.46, 1.61, 10.86], [3.87, 8.72, 11.32], [-0.09, 4.04, 11.57], [3.57, 6.13, 12.15], [0.95, 5.47, 12.47], [5.24, 7.58, 12.86], [-1.35, 3.5, 12.98], [1.35, 3.14, 13.93], [-2.62, 5.12, 14.04], [-0.95, 1.17, 14.44], [4.28, 6.57, 14.76], [0.0, 2.66, 15.23], [-1.35, 3.97, 15.65], [1.35, 4.94, 15.98], [5.24, 6.25, 16.41], [0.95, 2.34, 16.87], [-1.66, 1.68, 17.19], [-2.62, 3.79, 17.59], [-1.35, 5.76, 17.7], [1.35, 5.41, 18.66], [0.0, 1.33, 18.77], [-0.95, 3.44, 19.17], [-3.57, 2.78, 19.48], [-0.07, 4.99, 19.88], [3.9, 6.36, 20.47], [-1.3, 1.18, 20.66], [-2.71, 2.39, 21.15], [0.98, 4.41, 21.41], [-1.83, 3.98, 21.82], [2.44, 5.9, 22.3], [3.91, 8.13, 22.65], [-1.41, 1.68, 23.23], [-0.11, 3.54, 23.23], [-0.42, 5.76, 23.32], [2.02, 3.92, 23.91], [4.88, 7.44, 24.44], [3.86, 8.99, 25.31], [3.97, 3.51, 45.03], [-1.92, 4.84, 43.96], [-3.88, 8.77, 42.9], [-3.89, 6.46, 42.75], [-1.92, 9.52, 41.69], [-1.93, 7.21, 41.62], [3.97, 4.96, 40.41], [-1.93, 6.45, 39.47], [3.97, 3.43, 38.2], [-1.93, 7.98, 37.25], [3.97, 4.23, 36.07], [-3.89, 6.53, 35.93], [-1.93, 9.51, 34.92], [-1.92, 5.76, 34.79], [-3.89, 8.06, 33.61], [-1.93, 6.56, 32.65], [3.97, 3.53, 31.39], [-1.94, 5.06, 30.44], [-3.88, 8.7, 29.29], [-3.88, 6.43, 28.93], [-1.87, 9.62, 28.11], [-1.86, 7.31, 28.1], [3.96, 4.99, 26.97], [-1.73, 6.75, 25.89], [0.04, 9.57, 45.03], [2.01, 4.84, 43.96], [0.05, 8.77, 42.9], [0.04, 6.46, 42.75], [2.01, 9.52, 41.69], [2.0, 7.21, 41.62], [0.04, 11.01, 40.41], [2.0, 6.45, 39.47], [0.04, 9.48, 38.2], [2.0, 7.98, 37.25], [0.04, 10.28, 36.07], [0.04, 6.53, 35.93], [2.0, 9.51, 34.92], [2.0, 5.76, 34.79], [0.04, 8.06, 33.61], [2.0, 6.56, 32.65], [0.04, 9.59, 31.39], [2.0, 5.02, 30.46], [0.1, 8.85, 29.22], [0.06, 6.53, 29.22], [2.03, 9.66, 28.02], [1.99, 7.34, 28.03], [-0.03, 10.84, 26.4], [2.02, 6.45, 25.91], [0.04, 3.51, 45.03], [-5.85, 4.84, 43.96], [0.05, 2.71, 42.9], [0.04, 0.4, 42.75], [2.01, 3.46, 41.69], [-5.85, 7.21, 41.62], [0.04, 4.96, 40.41], [-5.85, 6.45, 39.47], [0.04, 3.43, 38.2], [2.0, 1.92, 37.25], [0.04, 4.23, 36.07], [0.04, 0.47, 35.93], [2.0, 3.46, 34.92], [-5.85, 5.76, 34.79], [0.04, 2.01, 33.61], [-5.85, 6.56, 32.65], [0.04, 3.53, 31.39], [-5.85, 5.05, 30.41], [0.08, 2.64, 29.3], [0.04, 0.36, 29.02], [2.01, 3.44, 28.13], [-5.89, 7.15, 27.97], [0.06, 4.93, 26.95], [-5.9, 6.5, 25.72], [-3.89, 3.51, 45.03], [5.94, 4.84, 43.96], [3.98, 8.77, 42.9], [3.97, 6.46, 42.75], [-1.92, 3.46, 41.69], [5.93, 7.21, 41.62], [-3.89, 4.96, 40.41], [5.93, 6.45, 39.47], [-3.89, 3.43, 38.2], [-1.93, 1.92, 37.25], [-3.89, 4.23, 36.07], [3.97, 6.53, 35.93], [-1.93, 3.46, 34.92], [5.93, 5.76, 34.79], [3.97, 8.06, 33.61], [5.93, 6.56, 32.65], [-3.89, 3.53, 31.39], [5.95, 5.04, 30.45], [3.9, 8.86, 29.22], [3.91, 6.53, 29.25], [-1.98, 3.59, 28.15], [5.88, 7.37, 28.34], [-3.72, 4.89, 26.4], [5.91, 6.62, 26.21]], "largest_force_eV_per_A": 0.073}, "notes_on_the_results": {"warnings": ["The joined cell has rearranged, moving an atom of F in CaZnF₄ by 3.4 Å, and another search could end elsewhere.", "The crystals have begun to react or mix, and the values include that. These atoms have lost at least half of their shortest bonds to their own crystal, and are bonded to the other: 2 F of CaZnF₄ (from Zn to Y) and 1 F of CaZnF₄ (from Ca to Y)."]}, "run_times": ["structure search with the learned potential PET-MAD and D3 (240 atoms): 1,227 s on 16 vCPUs (AMD EPYC).", "r²SCAN+rVV10 potentials and edges of a bulk crystal in our DFT code, 2 runs (12 to 16 atoms): 5 to 9 s each on 16 vCPUs (AMD EPYC).", "HSE06 band edges of a bulk crystal in our DFT code, 2 runs (12 to 16 atoms): 10 to 11 s each on 16 vCPUs (AMD EPYC).", "r²SCAN+rVV10 relaxation of a slab in our DFT code, 5 runs (96 to 240 atoms): 63 to 2,087 s each on 16 vCPUs (AMD EPYC, Intel Xeon).", "r²SCAN+rVV10 single point of a slab in our DFT code, 5 runs (96 to 240 atoms): 40 to 280 s each on 16 vCPUs (AMD EPYC, Intel Xeon)."]}